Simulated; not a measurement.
{"formula": "Hf2RhGe", "space_group": "P2_1/m", "property": "orbital make-up of the electronic states", "method": {"name": "r²SCAN, with Löwdin's projections of the states", "program": "our DFT code", "known_error": "In our tests on 61 crystals, our DFT code and VASP agreed within 0.05 eV on a centre and 1 point on a share nine times in ten, but another choice of orbitals often changes a share by 10 to 60% of itself, and typically moves a centre by 0.1 eV, or by 0.3 for an early metal's d and 0.7 for a metal's p."}, "notes": ["Our DFT code projects the states on free atoms' orbitals, made orthogonal by Löwdin's method, and our own script averages over energy, so counts and shares are approximate.", "A shell's centre is the mean energy of the middle 80% of its filled states, over all its element's atoms, and its marks are the means around their 10% and 90% points. Its count includes its share of the bonds, so a formally empty shell has one too.", "Energies are from the Fermi level, and states are counted down to −12 eV, or −17 for Hf 5d, Ge 4s and Ge 4p. A shell may have gaps between its marks, so its centre is a mean and needn't be a level. Weight in a distant band can pull a mark far out, and the centre too.", "Densities of states are of both spins, and are converged to about 5%, except beside narrow peaks and in dips. Those at the Fermi level are averaged over about 0.1 eV, so beside a steep edge they take in its tail.", "The rest of the states lies in shells that aren't named, such as most elements' outer s, or in no orbital, as between the atoms. Most metals' empty p shells aren't projected on, so their neighbours' counts and shares take in part of that weight.", "These states are calculated without spin–orbit coupling, which would split Hf 5d."], "structure": {"cell": {"a": 5.427, "b": 3.992, "c": 7.353, "beta": 112.74}, "sites": [["Hf", "2e", 0.1925, 0.25, 0.4134], ["Hf", "2e", 0.733, 0.25, 0.9357], ["Rh", "2e", 0.1362, 0.25, 0.7948], ["Ge", "2e", 0.6136, 0.25, 0.2938]], "relaxed_in": "r²SCAN", "starting_structure": "a guess, made by putting other elements into a known structure and scaling its cell"}, "values": {"filled_shells": {"Hf 5d": {"electrons_per_atom": 2.9, "centre_eV": -2.6, "lower_mark_eV": -6.0, "upper_mark_eV": -0.4}, "Rh 4d": {"electrons_per_atom": 8.2, "centre_eV": -3.34, "lower_mark_eV": -4.7, "upper_mark_eV": -1.7}, "Ge 4s": {"electrons_per_atom": 1.3, "centre_eV": -9.36, "lower_mark_eV": -10.4, "upper_mark_eV": -4.2}, "Ge 4p": {"electrons_per_atom": 3.2, "centre_eV": -3.39, "lower_mark_eV": -5.6, "upper_mark_eV": -1.0}}, "states_at_the_fermi_level_per_eV_per_atom": 0.74, "mean_states_per_eV_per_atom_in_ranges_from_the_fermi_level": {"−1.5 to 0 eV": 0.57, "−0.3 to 0 eV": 0.64, "0 to 0.3 eV": 0.79, "0 to 1.5 eV": 0.67}, "shares_at_the_fermi_level_percent": {"Hf 5d": 68, "Rh 4d": 13, "Ge 4p": 8, "the rest": 11}, "states_at_the_fermi_level_per_eV_per_atom_of_its_element": {"Hf 5d": 1.0, "Rh 4d": 0.38, "Ge 4s": 0.014, "Ge 4p": 0.24}}, "ground_state": {"method": "r²SCAN", "program": "our DFT code", "energy_above_hull_meV_per_atom": 73, "magnetic_order": "none"}, "notes_on_the_results": {"notes": ["Within 1.5 eV of the Fermi level the density of states, per eV and atom and averaged over about 0.1 eV, is highest (0.92) at the lower end of that range. Within 1.5 eV of the Fermi level it is lowest (0.37) at −0.60 eV."]}, "run_times": {"this_property": ["Our DFT code, r²SCAN single point with density of states (8 atoms, 378 k-points, 2,210-point k-mesh for the density of states): 40 s on 16 vCPUs (AMD EPYC)."]}}